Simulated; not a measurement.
{"material": "F-43m AlP(110) on P-4m2 Si₃Ge(112) [diamond structure (110)]", "family": "junctions of semiconductors and insulators", "design": {"substrate": "Si3Ge", "film": "AlP", "fit": 1}, "method": "One abrupt interface between two stoichiometric slabs in vacuum, at 0 K, with the film strained to the substrate. Indices are on the axes of each space group's standard setting. Each crystal was relaxed beforehand in r²SCAN+rVV10 in VASP. The learned potential PET-MAD ranked its faces and endings, and with D3 chose the arrangement, and but for magnetic metals and some other magnets set the film's thinning and inner displacements and each slab's far face, which DFT holds as they are. r²SCAN+rVV10 in our DFT code (PAW, 480 eV, dipole correction) relaxed up to 6 Å on each side of the interface, and the same atoms of each slab alone, for up to three pairs of endings. The values are those of the pair with the highest work of separation less the cost of its two cuts, which is the potential's less what the bare slabs gain in DFT. Band edges are those of the unstrained bulk crystals in HSE06, plus any spin–orbit shift from r²SCAN in VASP, lined up by the atoms' potentials in each slab's middle, and followed to the interface along any field there.", "check_against_measurements": {"summary": "The valence offsets were compared with published measurements on 103 pairs, whatever face was measured, and the conduction offsets on 40, many of them derived from measured gaps. They were 0.91 and 0.93 eV off (root mean square). Half of the valence offsets were within 0.38 eV, but 19 missed by over 1 eV, and the worst by 3.9 eV. Sorted afterwards, those with a face that is said to be made neutral by a partly filled plane, or with a warning of a field, did no better than predicting no change, and those with a gap of over 6 eV were about 1.2 eV off. The work and the dipole are unchecked. About a fifth of the library was added after this comparison: most of its magnets, ordered alloys and semimetals, every crystal of over 24 atoms, and those with Pr, Nd or a noble gas.", "properties": {"valence offset": {"bar": "missed, with a mean error in a change of 0.92 eV, against a bar of 0.35 and 1.76 for predicting no change", "least_change_taken_as_resolved": "0.95 eV"}, "conduction offset": {"bar": "missed, with a mean error in a change of 0.70 eV, against a bar of 0.35 and 1.42 for predicting no change", "least_change_taken_as_resolved": "0.95 eV"}}}, "known_limit": "Our DFT code often warns that a k-mesh, which is shifted off Γ, lacks the crystal's symmetry. For 107 bulk crystals with that warning, the HSE06 gaps were within 0.1 eV of VASP's. Its effect on the slabs is untested.", "warnings": ["Si₃Ge is a small ordered cell, which stands for a crystal whose mixed atoms are usually disordered. Its gap and band edges may differ from a random one's by a few tenths of an eV.", "Nothing tests how far the two crystals would react in time, or whether this interface could be grown. Other faces, endings or oxygen contents can give very different values."], "caution": "Some of these results are doubtful; see the notes after them.", "substrate": {"formula": "Si3Ge", "space_group": "P-4m2", "lattice_lengths_A": [3.868, 3.868, 5.496], "face": "(112)", "cells_in_the_ending": 1, "outer_planes_before_relaxing": "Si₃Ge, Si₃Ge at 2.0 Å", "on_the_relaxed_bare_face": "each element's outermost atom lies at a depth of 0.0 Å for Ge and 0.3 Å for Si", "hse06_gap_eV": 0.82, "r2scan_rvv10_gap_without_spin_orbit_coupling_eV": 0.47, "spin_orbit_coupling_included": true, "bare_ionisation_energy_eV": 5.23, "bare_electron_affinity_eV": 4.41}, "film": {"formula": "AlP", "space_group": "F-43m", "lattice_lengths_A": [5.464, 5.464, 5.464], "face": "(110)", "cells_in_the_ending": 1, "outer_planes_before_relaxing": "AlP, AlP at 1.9 Å", "on_the_relaxed_bare_face": "each element's outermost atom lies at a depth of 0.0 Å for P and 0.6 Å for Al", "note": "The lattice lengths are the unstrained crystal's, and the bare levels the strained film's.", "hse06_gap_eV": 2.27, "r2scan_rvv10_gap_without_spin_orbit_coupling_eV": 1.86, "spin_orbit_coupling_included": false, "bare_ionisation_energy_eV": 6.3, "bare_electron_affinity_eV": 4.03}, "fit": "2 cells of AlP(110) on 1 of Si₃Ge(112), with [001] along [1-10], in 42.4 Å² and 92 atoms; the film is strained by +0.4% and +0.1% in the plane and +0.0% along its normal", "values": {"valence_offset_eV": -1.42, "conduction_offset_eV": 0.02, "work_of_separation_J_per_m2": 2.64, "shortest_distance_across_A": 2.29, "interface_dipole_eV": -0.35, "alignment": "between types I and II, as the two conduction edges are nearly level"}, "standard_errors": {}, "definitions": {"valence_offset_eV": "The film's valence edge less the substrate's.", "conduction_offset_eV": "The film's conduction edge less the substrate's.", "work_of_separation_J_per_m2": "The energy to part the interface into two relaxed slabs, with the film still strained.", "shortest_distance_across_A": "The shortest distance between an atom of the substrate and one of the film.", "interface_dipole_eV": "How far joining raises the film's levels against the substrate's, from where a common vacuum level puts them."}, "search": ["the learned potential PET-MAD, with D3's dispersion, relaxed 32 placings, and has a work of separation of 2.62 J/m² for this one", "Si₃Ge ends, before relaxing and in one cell of its face, in Si₃Ge, Si₃Ge at 2.0 Å", "AlP ends, before relaxing and in one cell of its face, in AlP, AlP at 1.9 Å", "Si₃Ge's indices are on its ordered cell's axes, and its (112) is the (110) face of its parent diamond structure", "the far face of Si₃Ge, away from the interface, is capped with hydrogen, which the count of atoms includes"], "other_endings": [], "bonding": "shortest distance across 2.29 Å (P–Si, the film's atom first); contacts within 1.17 times their covalent radii and 0.7 Å of both atoms' shortest: P–Si 4.7 per nm² at 2.29 Å, Al–Si 2.4 per nm² at 2.45 Å, Al–Ge 2.4 per nm² at 2.45 Å", "structure": {"cell_A": [[5.47, 0.0, 0.0], [0.0, 7.754, 0.0], [0.0, 0.0, 56.0]], "symbols": "Si Ge Si Si Si Ge Si Si Si Ge Si Si Si Ge Si Si Si Ge Si Si Si Ge Si Si Si Ge Si Si Si Ge Si Si Si Ge Si Si Si Ge Si Si Si Ge Si Si Si Ge Si Si H H H H Al P Al P Al P Al P Al P Al P Al P Al P Al P Al P Al P Al P Al P Al P Al P Al P Al P Al P Al P Al P", "substrate_atoms": 52, "positions_from_the_learned_potential_A": [[1.41, 3.8, 8.23], [2.72, 5.78, 8.24], [2.72, 1.87, 8.26], [1.35, 7.72, 8.26], [4.11, 1.85, 10.15], [0.01, 3.82, 10.16], [5.47, 7.69, 10.18], [4.1, 5.77, 10.18], [1.37, 7.66, 12.08], [2.73, 1.87, 12.1], [2.74, 5.75, 12.1], [1.37, 3.84, 12.12], [4.1, 5.72, 14.02], [0.0, 7.68, 14.04], [0.0, 3.8, 14.04], [4.1, 1.89, 14.06], [1.37, 3.79, 15.96], [2.74, 5.75, 15.98], [2.74, 1.88, 15.98], [1.37, 7.71, 15.99], [4.1, 1.86, 17.89], [0.0, 3.82, 17.91], [0.0, 7.7, 17.91], [4.1, 5.78, 17.93], [1.37, 7.69, 19.83], [2.74, 1.89, 19.85], [2.74, 5.77, 19.85], [1.37, 3.85, 19.87], [4.1, 5.76, 21.77], [0.0, 7.72, 21.79], [0.0, 3.84, 21.79], [4.1, 1.92, 21.81], [1.37, 3.83, 23.71], [2.74, 5.79, 23.73], [2.74, 1.91, 23.73], [1.37, 7.75, 23.75], [4.09, 1.88, 25.66], [5.47, 3.84, 25.66], [5.47, 7.72, 25.65], [4.1, 5.81, 25.7], [1.35, 7.69, 27.57], [2.73, 1.9, 27.63], [2.73, 5.79, 27.62], [1.37, 3.87, 27.61], [4.14, 5.76, 29.52], [0.06, 7.7, 29.56], [0.04, 3.85, 29.54], [4.18, 1.91, 29.54], [0.53, 3.8, 7.02], [3.62, 5.8, 7.0], [3.58, 1.84, 7.03], [0.48, 7.72, 7.05], [4.77, 1.88, 48.39], [0.4, 7.69, 49.0], [1.63, 7.69, 46.97], [2.99, 1.88, 46.88], [4.38, 1.88, 44.95], [0.28, 7.7, 44.99], [1.63, 7.69, 43.04], [2.99, 1.88, 43.04], [4.36, 1.88, 41.11], [0.26, 7.69, 41.11], [1.63, 7.69, 39.18], [2.99, 1.88, 39.18], [4.36, 1.88, 37.25], [0.26, 7.69, 37.25], [1.63, 7.7, 35.34], [2.99, 1.88, 35.31], [4.37, 1.89, 33.4], [0.26, 7.71, 33.42], [1.59, 7.71, 31.48], [2.96, 1.9, 31.47], [4.77, 5.76, 48.39], [0.4, 3.82, 49.0], [1.63, 3.82, 46.97], [2.99, 5.76, 46.88], [4.38, 5.76, 44.95], [0.28, 3.82, 44.99], [1.63, 3.82, 43.04], [2.99, 5.76, 43.04], [4.36, 5.76, 41.11], [0.26, 3.82, 41.11], [1.63, 3.82, 39.18], [2.99, 5.76, 39.18], [4.36, 5.76, 37.25], [0.26, 3.82, 37.25], [1.63, 3.82, 35.34], [2.99, 5.76, 35.31], [4.38, 5.77, 33.4], [0.26, 3.83, 33.42], [1.55, 3.84, 31.46], [2.96, 5.76, 31.47]], "relaxed_positions_A": [[1.41, 3.8, 8.23], [2.72, 5.78, 8.24], [2.72, 1.87, 8.26], [1.35, 7.72, 8.26], [4.11, 1.85, 10.15], [0.01, 3.82, 10.16], [5.47, 7.69, 10.18], [4.1, 5.77, 10.18], [1.37, 7.66, 12.08], [2.73, 1.87, 12.1], [2.74, 5.75, 12.1], [1.37, 3.84, 12.12], [4.1, 5.72, 14.02], [0.0, 7.68, 14.04], [0.0, 3.8, 14.04], [4.1, 1.89, 14.06], [1.37, 3.79, 15.96], [2.74, 5.75, 15.98], [2.74, 1.88, 15.98], [1.37, 7.71, 15.99], [4.1, 1.86, 17.89], [0.0, 3.82, 17.91], [0.0, 7.7, 17.91], [4.1, 5.78, 17.93], [1.37, 7.69, 19.83], [2.74, 1.89, 19.85], [2.74, 5.77, 19.85], [1.37, 3.85, 19.87], [4.1, 5.76, 21.77], [0.0, 7.72, 21.79], [0.0, 3.84, 21.79], [4.1, 1.92, 21.81], [1.37, 3.83, 23.71], [2.74, 5.79, 23.73], [2.74, 1.91, 23.73], [1.37, 7.75, 23.75], [4.1, 1.89, 25.66], [5.47, 3.84, 25.66], [5.47, 7.72, 25.66], [4.11, 5.8, 25.7], [1.36, 7.7, 27.57], [2.73, 1.9, 27.63], [2.73, 5.78, 27.62], [1.37, 3.86, 27.61], [4.14, 5.76, 29.52], [0.06, 7.7, 29.56], [0.04, 3.85, 29.54], [4.18, 1.91, 29.54], [0.53, 3.8, 7.02], [3.62, 5.8, 7.0], [3.58, 1.84, 7.03], [0.48, 7.72, 7.05], [4.76, 1.89, 48.43], [0.39, 7.71, 49.04], [1.62, 7.71, 47.01], [2.98, 1.89, 46.92], [4.37, 1.89, 44.99], [0.27, 7.71, 45.03], [1.62, 7.71, 43.08], [2.98, 1.89, 43.08], [4.35, 1.89, 41.15], [0.25, 7.71, 41.15], [1.62, 7.71, 39.22], [2.98, 1.89, 39.22], [4.35, 1.89, 37.29], [0.25, 7.71, 37.29], [1.62, 7.71, 35.36], [2.99, 1.89, 35.35], [4.36, 1.9, 33.41], [0.25, 7.71, 33.44], [1.59, 7.71, 31.48], [2.96, 1.91, 31.48], [4.76, 5.77, 48.43], [0.39, 3.83, 49.04], [1.62, 3.83, 47.01], [2.98, 5.77, 46.92], [4.37, 5.77, 44.99], [0.27, 3.83, 45.03], [1.62, 3.83, 43.08], [2.98, 5.77, 43.08], [4.35, 5.77, 41.15], [0.25, 3.83, 41.15], [1.62, 3.83, 39.22], [2.98, 5.77, 39.22], [4.35, 5.77, 37.29], [0.25, 3.83, 37.29], [1.62, 3.83, 35.36], [2.99, 5.77, 35.34], [4.37, 5.77, 33.41], [0.25, 3.83, 33.44], [1.55, 3.84, 31.47], [2.96, 5.76, 31.48]], "largest_force_eV_per_A": 0.022}, "notes_on_the_results": {"warnings": ["Alone, the slab of Si₃Ge has states deep in its gap, as a face that isn't fully reconstructed does. Its bare levels, the dipole and the work may therefore be far from a real surface's, and so may the line-up where the crystals hardly bond."]}, "run_times": ["structure search with the learned potential PET-MAD and D3 (92 atoms): 177 s on 16 vCPUs (Intel Xeon).", "r²SCAN+rVV10 potentials and edges of a bulk crystal in our DFT code, 2 runs (2 to 4 atoms): 4 to 12 s each on 16 vCPUs (AMD EPYC).", "HSE06 band edges of a bulk crystal in our DFT code, 2 runs (2 to 4 atoms): 4 to 7 s each on 16 vCPUs (AMD EPYC).", "r²SCAN+rVV10 relaxation of a slab in our DFT code, 3 runs (40 to 92 atoms): 43 to 151 s each on 16 vCPUs (Intel Xeon).", "r²SCAN+rVV10 single point of a slab in our DFT code, 3 runs (40 to 92 atoms): 24 to 80 s each on 16 vCPUs (Intel Xeon)."]}